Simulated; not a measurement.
{"material": "F-43m BP(110) on Pm-3m LaAlO₃(110)", "family": "junctions of semiconductors and insulators", "design": {"substrate": "LaAlO3 Pm-3m", "film": "BP", "fit": 1}, "method": "One abrupt interface between two stoichiometric slabs in vacuum, at 0 K, with the film strained to the substrate. Indices are on the axes of each space group's standard setting. Each crystal was relaxed beforehand in r²SCAN+rVV10 in VASP. The learned potential PET-MAD ranked its faces and endings, and with D3 chose the arrangement, and but for magnetic metals and some other magnets set the film's thinning and inner displacements and each slab's far face, which DFT holds as they are. r²SCAN+rVV10 in our DFT code (PAW, 480 eV, dipole correction) relaxed up to 6 Å on each side of the interface, and the same atoms of each slab alone, for up to three pairs of endings. The values are those of the pair with the highest work of separation less the cost of its two cuts, which is the potential's less what the bare slabs gain in DFT. Band edges are those of the unstrained bulk crystals in HSE06, plus any spin–orbit shift from r²SCAN in VASP, lined up by the atoms' potentials in each slab's middle, and followed to the interface along any field there.", "check_against_measurements": {"summary": "The valence offsets were compared with published measurements on 103 pairs, whatever face was measured, and the conduction offsets on 40, many of them derived from measured gaps. They were 0.91 and 0.93 eV off (root mean square). Half of the valence offsets were within 0.38 eV, but 19 missed by over 1 eV, and the worst by 3.9 eV. Sorted afterwards, those with a face that is said to be made neutral by a partly filled plane, or with a warning of a field, did no better than predicting no change, and those with a gap of over 6 eV were about 1.2 eV off. The work and the dipole are unchecked. About a fifth of the library was added after this comparison: most of its magnets, ordered alloys and semimetals, every crystal of over 24 atoms, and those with Pr, Nd or a noble gas.", "properties": {"valence offset": {"bar": "missed, with a mean error in a change of 0.92 eV, against a bar of 0.35 and 1.76 for predicting no change", "least_change_taken_as_resolved": "0.95 eV"}, "conduction offset": {"bar": "missed, with a mean error in a change of 0.70 eV, against a bar of 0.35 and 1.42 for predicting no change", "least_change_taken_as_resolved": "0.95 eV"}}}, "known_limit": "Our DFT code often warns that a k-mesh, which is shifted off Γ, lacks the crystal's symmetry. For 107 bulk crystals with that warning, the HSE06 gaps were within 0.1 eV of VASP's. Its effect on the slabs is untested.", "warnings": ["Nothing tests how far the two crystals would react in time, or whether this interface could be grown. Other faces, endings or oxygen contents can give very different values."], "caution": "Some of these results are doubtful; see the notes after them.", "substrate": {"formula": "LaAlO3", "space_group": "Pm-3m", "lattice_lengths_A": [3.775, 3.775, 3.775], "face": "(110)", "cells_in_the_ending": 1, "outer_planes_before_relaxing": "O, LaAlO at 1.3 Å, O₂ at 2.7 Å (the cut goes through a plane of O₂, and leaves it partly filled, with O)", "on_the_relaxed_bare_face": "each element's outermost atom lies at a depth of 0.0 Å for O, 0.9 Å for La and 1.1 Å for Al", "hse06_gap_eV": 4.87, "r2scan_rvv10_gap_without_spin_orbit_coupling_eV": 4.0, "spin_orbit_coupling_included": true, "bare_ionisation_energy_eV": 7.39, "bare_electron_affinity_eV": 2.53}, "film": {"formula": "BP", "space_group": "F-43m", "lattice_lengths_A": [4.527, 4.527, 4.527], "face": "(110)", "cells_in_the_ending": 1, "outer_planes_before_relaxing": "BP, BP at 1.6 Å", "on_the_relaxed_bare_face": "each element's outermost atom lies at a depth of 0.0 Å for P and 0.5 Å for B", "note": "The lattice lengths are the unstrained crystal's, and the bare levels the strained film's.", "hse06_gap_eV": 1.95, "r2scan_rvv10_gap_without_spin_orbit_coupling_eV": 1.38, "spin_orbit_coupling_included": false, "bare_ionisation_energy_eV": 6.27, "bare_electron_affinity_eV": 4.32}, "fit": "4 cells of BP(110) on 3 of LaAlO₃(110), with [1-10] along [1-11], in 60.5 Å² and 217 atoms; the film is strained by +2.1% and +2.1% in the plane and −0.5% along its normal", "values": {"valence_offset_eV": 3.03, "conduction_offset_eV": 0.11, "work_of_separation_J_per_m2": 1.5, "shortest_distance_across_A": 1.47, "interface_dipole_eV": 1.9, "alignment": "between types I and II, as the two conduction edges are nearly level"}, "standard_errors": {}, "definitions": {"valence_offset_eV": "The film's valence edge less the substrate's.", "conduction_offset_eV": "The film's conduction edge less the substrate's.", "work_of_separation_J_per_m2": "The energy to part the interface into two relaxed slabs, with the film still strained.", "shortest_distance_across_A": "The shortest distance between an atom of the substrate and one of the film.", "interface_dipole_eV": "How far joining raises the film's levels against the substrate's, from where a common vacuum level puts them."}, "search": ["the learned potential PET-MAD, with D3's dispersion, relaxed 32 placings, and has a work of separation of 1.67 J/m² for this one", "LaAlO₃ ends, before relaxing and in one cell of its face, in O, LaAlO at 1.3 Å, O₂ at 2.7 Å (the cut goes through a plane of O₂, and leaves it partly filled, with O)", "BP ends, before relaxing and in one cell of its face, in BP, BP at 1.6 Å"], "other_endings": [], "bonding": "shortest distance across 1.47 Å (B–O, the film's atom first); contacts within 1.17 times their covalent radii and 0.7 Å of both atoms' shortest: B–O 3.3 per nm² at 1.47–1.48 Å, P–O 1.7 per nm² at 1.63 Å, P–La 3.3 per nm² at 2.92–3.03 Å, B–La 5.0 per nm² at 3.06–3.28 Å", "structure": {"cell_A": [[3.775, 5.338, 0.0], [-7.55, 5.338, 0.0], [0.0, 0.0, 53.76]], "symbols": "O La Al O O O La Al O O O La Al O O O La Al O O O La Al O O O La Al O O O La Al O O O La Al O O O La Al O O O La Al O O O La Al O O O La Al O O O La Al O O O La Al O O O La Al O O O La Al O O O La Al O O O La Al O O O La Al O O O La Al O O O La Al O O B P B P B P B P B P B P B P B P B P B P B P B P B P B P B P B P B P B P B P B P B P B P B P B P B P B P B P B P B P B P B P B P B P B P B P B P B P B P B P B P B P B P B P B P B P B P B P B P B P B P B P B P B P B P B P B P", "substrate_atoms": 105, "positions_from_the_learned_potential_A": [[-5.66, 4.32, 6.7], [-3.77, 10.61, 7.66], [-1.89, 8.16, 7.77], [-3.77, 7.87, 7.6], [-1.89, 6.62, 8.91], [-1.89, 9.23, 9.23], [-3.78, 7.99, 10.41], [-5.66, 5.34, 10.38], [0.0, 0.02, 10.38], [-5.66, 4.06, 11.79], [-1.89, 6.72, 11.68], [-3.77, 5.34, 13.06], [-1.89, 8.01, 13.06], [-3.77, 8.01, 13.06], [-1.89, 6.67, 14.4], [-5.66, 4.0, 14.4], [-3.77, 8.01, 15.73], [-1.89, 5.34, 15.73], [-3.77, 5.34, 15.73], [-1.89, 9.34, 17.06], [-1.89, 6.67, 17.06], [-3.77, 5.34, 18.4], [-1.89, 8.01, 18.4], [-3.77, 8.01, 18.4], [-1.88, 6.71, 19.79], [-5.66, 4.03, 19.71], [-3.8, 8.02, 21.02], [-1.89, 5.32, 21.06], [-3.78, 5.38, 21.06], [-1.84, 9.3, 22.31], [-1.86, 6.49, 22.54], [-3.84, 5.35, 23.68], [-1.87, 8.01, 23.56], [-3.71, 7.87, 23.48], [-1.75, 9.23, 24.91], [1.89, 4.32, 6.7], [0.0, 5.28, 7.66], [1.89, 2.82, 7.77], [0.0, 2.53, 7.6], [-5.66, 6.62, 8.91], [1.89, 3.9, 9.23], [-0.0, 2.65, 10.41], [1.89, 5.34, 10.38], [0.0, 5.36, 10.38], [1.89, 4.06, 11.79], [-5.66, 6.72, 11.68], [0.0, 0.0, 13.06], [1.89, 2.67, 13.06], [0.0, 2.67, 13.06], [-5.66, 6.67, 14.4], [1.89, 4.0, 14.4], [0.0, 2.67, 15.73], [-5.66, 5.34, 15.73], [0.0, 0.0, 15.73], [1.89, 4.0, 17.06], [-5.66, 6.67, 17.06], [0.0, 0.0, 18.4], [-5.66, 8.01, 18.4], [0.0, 2.67, 18.4], [-5.68, 6.7, 19.78], [1.89, 4.0, 19.76], [0.01, 2.67, 21.08], [-5.67, 5.33, 21.05], [-3.78, 10.67, 21.08], [1.87, 3.99, 22.45], [-5.73, 6.62, 22.52], [-0.02, 0.12, 23.79], [-5.59, 8.03, 23.79], [-0.02, 2.7, 23.74], [2.45, 3.92, 25.09], [-1.89, 4.32, 6.7], [-3.77, 5.28, 7.66], [-1.89, 2.82, 7.77], [0.0, 7.87, 7.6], [1.89, 6.62, 8.91], [-1.89, 3.9, 9.23], [-0.0, 7.99, 10.41], [-1.89, 5.34, 10.38], [-3.77, 5.36, 10.38], [-1.89, 4.06, 11.79], [-1.89, 1.38, 11.68], [0.0, 5.34, 13.06], [-1.89, 2.67, 13.06], [-3.77, 2.67, 13.06], [-1.89, 1.33, 14.4], [-1.89, 4.0, 14.4], [-0.0, 8.01, 15.73], [1.89, 5.34, 15.73], [0.0, 5.34, 15.73], [-1.89, 4.0, 17.06], [-1.89, 1.33, 17.06], [0.0, 5.34, 18.4], [-1.89, 2.67, 18.4], [-0.0, 8.01, 18.4], [-1.88, 1.36, 19.79], [-1.9, 4.03, 19.71], [-3.76, 2.66, 21.01], [1.9, 5.33, 21.09], [0.01, 5.33, 21.07], [-1.91, 3.91, 22.31], [1.95, 6.57, 22.55], [0.01, 5.26, 23.7], [-1.96, 2.71, 23.7], [-0.03, 7.79, 23.6], [-2.23, 4.14, 24.87], [-1.05, 0.83, 46.61], [2.55, 4.29, 47.06], [-4.07, 8.97, 45.38], [-2.22, 1.66, 45.37], [-1.23, 0.95, 43.77], [2.54, 4.3, 43.78], [-4.06, 8.96, 42.19], [-2.18, 1.63, 42.19], [-1.23, 0.95, 40.59], [2.54, 4.3, 40.59], [-4.06, 8.96, 39.0], [-2.18, 1.63, 39.0], [-1.23, 0.95, 37.41], [2.54, 4.3, 37.41], [-4.06, 8.96, 35.82], [-2.18, 1.63, 35.82], [-1.23, 0.95, 34.23], [2.54, 4.3, 34.22], [-4.06, 8.96, 32.63], [-2.18, 1.63, 32.63], [-1.23, 0.96, 31.03], [2.54, 4.3, 31.05], [-4.04, 8.96, 29.47], [-2.17, 1.63, 29.42], [-1.2, 0.94, 27.83], [2.53, 4.29, 27.92], [-4.27, 8.9, 26.26], [-2.14, 1.63, 26.17], [-4.82, 3.5, 46.61], [-1.22, 6.96, 47.06], [-0.29, 6.3, 45.38], [-5.99, 4.32, 45.37], [-5.0, 3.62, 43.77], [-1.23, 6.97, 43.78], [-0.29, 6.29, 42.19], [-5.96, 4.3, 42.19], [-5.0, 3.62, 40.59], [-1.24, 6.96, 40.59], [-0.29, 6.29, 39.0], [-5.96, 4.3, 39.0], [-5.0, 3.62, 37.41], [-1.24, 6.96, 37.41], [-0.29, 6.29, 35.82], [-5.96, 4.3, 35.82], [-5.0, 3.62, 34.23], [-1.24, 6.96, 34.22], [-0.29, 6.29, 32.63], [-5.96, 4.3, 32.63], [-4.99, 3.62, 31.04], [-1.23, 6.97, 31.04], [-0.28, 6.29, 29.46], [-5.95, 4.31, 29.46], [-5.04, 3.64, 27.85], [-1.28, 7.02, 27.86], [-0.07, 6.2, 26.66], [-6.12, 4.38, 26.34], [0.84, 3.5, 46.61], [0.66, 1.62, 47.06], [-5.95, 6.3, 45.38], [-0.33, 4.32, 45.37], [0.66, 3.62, 43.77], [0.65, 1.63, 43.78], [-5.95, 6.29, 42.19], [-0.29, 4.3, 42.19], [0.66, 3.62, 40.59], [0.65, 1.63, 40.59], [-5.95, 6.29, 39.0], [-0.29, 4.3, 39.0], [0.66, 3.62, 37.41], [0.65, 1.63, 37.41], [-5.95, 6.29, 35.82], [-0.29, 4.3, 35.82], [0.66, 3.62, 34.23], [0.65, 1.63, 34.22], [-5.95, 6.29, 32.63], [-0.29, 4.3, 32.63], [0.65, 3.62, 31.06], [0.65, 1.63, 31.03], [-5.94, 6.3, 29.44], [-0.3, 4.29, 29.48], [0.72, 3.59, 27.97], [0.68, 1.62, 27.79], [-5.91, 6.29, 26.23], [-0.24, 4.35, 26.51], [-2.93, 6.17, 46.61], [-3.11, 4.29, 47.06], [-2.18, 3.63, 45.38], [-4.1, 6.99, 45.37], [-3.11, 6.29, 43.77], [-3.12, 4.3, 43.78], [-2.17, 3.62, 42.19], [-4.07, 6.96, 42.19], [-3.12, 6.29, 40.59], [-3.12, 4.3, 40.59], [-2.17, 3.62, 39.0], [-4.07, 6.96, 39.0], [-3.12, 6.29, 37.41], [-3.12, 4.3, 37.41], [-2.17, 3.62, 35.82], [-4.07, 6.96, 35.82], [-3.12, 6.29, 34.23], [-3.12, 4.3, 34.22], [-2.17, 3.62, 32.63], [-4.07, 6.96, 32.63], [-3.11, 6.29, 31.05], [-3.12, 4.29, 31.03], [-2.18, 3.62, 29.42], [-4.06, 6.96, 29.47], [-3.12, 6.28, 27.89], [-3.15, 4.31, 27.8], [-2.06, 3.68, 26.26], [-4.06, 6.92, 26.3]], "relaxed_positions_A": [[-5.66, 4.32, 6.7], [-3.77, 10.61, 7.66], [-1.89, 8.16, 7.77], [-3.77, 7.87, 7.6], [-1.89, 6.62, 8.91], [-1.89, 9.23, 9.23], [-3.78, 7.99, 10.41], [-5.66, 5.34, 10.38], [0.0, 0.02, 10.38], [-5.66, 4.06, 11.79], [-1.89, 6.72, 11.68], [-3.77, 5.34, 13.06], [-1.89, 8.01, 13.06], [-3.77, 8.01, 13.06], [-1.89, 6.67, 14.4], [-5.66, 4.0, 14.4], [-3.77, 8.01, 15.73], [-1.89, 5.34, 15.73], [-3.77, 5.34, 15.73], [-1.89, 9.34, 17.06], [-1.89, 6.67, 17.06], [-3.77, 5.34, 18.4], [-1.89, 8.01, 18.4], [-3.77, 8.01, 18.4], [-1.88, 6.71, 19.79], [-5.66, 4.03, 19.69], [-3.81, 8.01, 21.06], [-1.89, 5.32, 21.07], [-3.78, 5.38, 21.05], [-1.85, 9.29, 22.31], [-1.87, 6.49, 22.56], [-3.84, 5.37, 23.72], [-1.87, 8.01, 23.57], [-3.73, 7.89, 23.49], [-1.68, 9.2, 24.92], [1.89, 4.32, 6.7], [0.0, 5.28, 7.66], [1.89, 2.82, 7.77], [0.0, 2.53, 7.6], [-5.66, 6.62, 8.91], [1.89, 3.9, 9.23], [-0.0, 2.65, 10.41], [1.89, 5.34, 10.38], [0.0, 5.36, 10.38], [1.89, 4.06, 11.79], [-5.66, 6.72, 11.68], [0.0, 0.0, 13.06], [1.89, 2.67, 13.06], [0.0, 2.67, 13.06], [-5.66, 6.67, 14.4], [1.89, 4.0, 14.4], [0.0, 2.67, 15.73], [-5.66, 5.34, 15.73], [0.0, 0.0, 15.73], [1.89, 4.0, 17.06], [-5.66, 6.67, 17.06], [0.0, 0.0, 18.4], [-5.66, 8.01, 18.4], [0.0, 2.67, 18.4], [-5.68, 6.69, 19.76], [1.89, 4.01, 19.74], [0.01, 2.65, 21.1], [-5.67, 5.33, 21.05], [-3.78, 10.64, 21.06], [1.85, 3.99, 22.45], [-5.74, 6.63, 22.47], [0.0, 0.06, 23.79], [-5.64, 8.01, 23.83], [-0.03, 2.71, 23.73], [2.42, 3.95, 25.11], [-1.89, 4.32, 6.7], [-3.77, 5.28, 7.66], [-1.89, 2.82, 7.77], [0.0, 7.87, 7.6], [1.89, 6.62, 8.91], [-1.89, 3.9, 9.23], [-0.0, 7.99, 10.41], [-1.89, 5.34, 10.38], [-3.77, 5.36, 10.38], [-1.89, 4.06, 11.79], [-1.89, 1.38, 11.68], [0.0, 5.34, 13.06], [-1.89, 2.67, 13.06], [-3.77, 2.67, 13.06], [-1.89, 1.33, 14.4], [-1.89, 4.0, 14.4], [0.0, 8.01, 15.73], [1.89, 5.34, 15.73], [0.0, 5.34, 15.73], [-1.89, 4.0, 17.06], [-1.89, 1.33, 17.06], [0.0, 5.34, 18.4], [-1.89, 2.67, 18.4], [0.0, 8.01, 18.4], [-1.88, 1.36, 19.79], [-1.9, 4.04, 19.69], [-3.76, 2.65, 21.04], [1.9, 5.32, 21.1], [0.01, 5.34, 21.06], [-1.92, 3.91, 22.3], [1.97, 6.58, 22.54], [0.04, 5.27, 23.72], [-1.94, 2.72, 23.7], [-0.02, 7.78, 23.59], [-2.21, 4.14, 24.88], [-1.02, 0.88, 46.63], [2.58, 4.34, 47.08], [-4.04, 9.02, 45.4], [-2.19, 1.7, 45.39], [-1.2, 1.0, 43.79], [2.57, 4.34, 43.8], [-4.03, 9.01, 42.2], [-2.15, 1.68, 42.2], [-1.2, 1.0, 40.61], [2.56, 4.34, 40.61], [-4.03, 9.01, 39.02], [-2.15, 1.68, 39.02], [-1.2, 1.0, 37.43], [2.56, 4.34, 37.43], [-4.03, 9.01, 35.84], [-2.15, 1.68, 35.84], [-1.2, 1.0, 34.24], [2.56, 4.34, 34.24], [-4.03, 9.01, 32.65], [-2.15, 1.68, 32.65], [-1.2, 1.02, 31.05], [2.56, 4.36, 31.06], [-4.01, 9.02, 29.49], [-2.12, 1.69, 29.44], [-1.14, 0.99, 27.85], [2.58, 4.34, 27.92], [-4.25, 8.97, 26.24], [-2.13, 1.68, 26.25], [-4.8, 3.55, 46.63], [-1.2, 7.01, 47.08], [-0.26, 6.35, 45.4], [-5.97, 4.37, 45.39], [-4.97, 3.67, 43.79], [-1.21, 7.01, 43.8], [-0.26, 6.34, 42.2], [-5.93, 4.34, 42.2], [-4.98, 3.67, 40.61], [-1.21, 7.01, 40.61], [-0.26, 6.34, 39.02], [-5.93, 4.34, 39.02], [-4.98, 3.67, 37.43], [-1.21, 7.01, 37.43], [-0.26, 6.34, 35.84], [-5.93, 4.34, 35.84], [-4.98, 3.67, 34.24], [-1.21, 7.01, 34.24], [-0.26, 6.34, 32.65], [-5.93, 4.34, 32.65], [-4.97, 3.68, 31.05], [-1.2, 7.02, 31.05], [-0.22, 6.35, 29.46], [-5.93, 4.37, 29.48], [-5.04, 3.72, 27.85], [-1.28, 7.09, 27.88], [-0.06, 6.25, 26.74], [-6.09, 4.43, 26.31], [0.87, 3.55, 46.63], [0.69, 1.67, 47.08], [-5.93, 6.35, 45.4], [-0.3, 4.37, 45.39], [0.69, 3.67, 43.79], [0.68, 1.68, 43.8], [-5.92, 6.34, 42.2], [-0.27, 4.34, 42.2], [0.68, 3.67, 40.61], [0.68, 1.68, 40.61], [-5.92, 6.34, 39.02], [-0.27, 4.34, 39.02], [0.68, 3.67, 37.43], [0.68, 1.68, 37.43], [-5.92, 6.34, 35.84], [-0.27, 4.34, 35.84], [0.68, 3.67, 34.24], [0.68, 1.68, 34.24], [-5.92, 6.34, 32.65], [-0.27, 4.34, 32.65], [0.68, 3.68, 31.07], [0.68, 1.69, 31.04], [-5.91, 6.36, 29.44], [-0.27, 4.34, 29.48], [0.77, 3.64, 27.97], [0.74, 1.67, 27.78], [-5.83, 6.37, 26.13], [-0.22, 4.39, 26.5], [-2.91, 6.22, 46.63], [-3.09, 4.34, 47.08], [-2.15, 3.68, 45.4], [-4.08, 7.04, 45.39], [-3.09, 6.34, 43.79], [-3.1, 4.34, 43.8], [-2.15, 3.67, 42.2], [-4.04, 7.01, 42.2], [-3.09, 6.34, 40.61], [-3.1, 4.34, 40.61], [-2.15, 3.67, 39.02], [-4.04, 7.01, 39.02], [-3.09, 6.34, 37.43], [-3.1, 4.34, 37.43], [-2.15, 3.67, 35.84], [-4.04, 7.01, 35.84], [-3.09, 6.34, 34.24], [-3.1, 4.34, 34.24], [-2.15, 3.67, 32.65], [-4.04, 7.01, 32.65], [-3.08, 6.35, 31.06], [-3.09, 4.35, 31.04], [-2.16, 3.68, 29.42], [-4.03, 7.03, 29.49], [-3.1, 6.36, 27.91], [-3.14, 4.38, 27.81], [-2.04, 3.72, 26.29], [-3.95, 6.97, 26.28]], "largest_force_eV_per_A": 0.051}, "notes_on_the_results": {"warnings": ["LaAlO₃'s bare levels, and so the dipole, are those of its partly filled plane, and may be far from a real surface's. So may the line-up, where the crystals hardly bond."]}, "run_times": ["structure search with the learned potential PET-MAD and D3 (217 atoms): 680 s on 16 vCPUs (AMD EPYC).", "r²SCAN+rVV10 potentials and edges of a bulk crystal in our DFT code, 2 runs (2 to 5 atoms): 4 to 6 s each on 16 vCPUs (AMD EPYC, Intel Xeon).", "HSE06 band edges of a bulk crystal in our DFT code, 2 runs (2 to 5 atoms): 5 to 7 s each on 16 vCPUs (AMD EPYC, Intel Xeon).", "r²SCAN+rVV10 relaxation of a slab in our DFT code, 3 runs (105 to 217 atoms): 93 to 976 s each on 16 vCPUs (AMD EPYC, Intel Xeon).", "r²SCAN+rVV10 single point of a slab in our DFT code, 3 runs (105 to 217 atoms): 40 to 186 s each on 16 vCPUs (Intel Xeon)."]}